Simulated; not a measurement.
{"property": "wetting of a surface by a metal: the energies of its first pseudomorphic layers", "metal": "Al", "substrate": "TiN(111), with a full layer of O in the places of the next N", "series": ["Whole layers on TiN(111), with a full layer of O in the places of the next N, by the metal", "Whole layers of Al, by the substrate"], "slab": "The slab was cut from the bulk crystal, with 7 atomic layers, of which 4 are Ti. The lowest 3 are held at the bulk's places. A held layer of O covers its back. Its cell has 9 atoms. The full, ordered layer is an idealised ending.", "method": "Plane-wave PAW DFT, with a dipole correction, a 16×16 k-mesh and 0.15 eV of Gaussian smearing, from which the energies are extrapolated to none. r²SCAN+rVV10 (cutoff 570 eV) chose the structures. PBEsol (510 eV), rev-vdW-DF2 (510 eV) and RPBE (510 eV) relaxed those again wherever they give a value, with no wider search. All are on r²SCAN+rVV10's lattice. In the DFT code each final energy had a search for lower electronic states with collinear spins, which doesn't try every magnetic order. There is no spin–orbit, zero-point or thermal term, and no vibrations were calculated. The free atom is in each method's lowest state, which needn't be the real atom's.", "search": "Each layer has one atom in the face's smallest cell. It was relaxed from several symmetric places on each of the lowest stacks so far. Each method then relaxed the best again from a shifted start with no symmetry, while the other places may be saddles. The face's smallest cell allows nothing with a longer period, such as a slightly denser or looser layer, a dislocation, a ripple, or an alloy or antiferromagnetic order within a layer, any of which could lie lower. The clean face is unreconstructed too, which favours wetting where the real one reconstructs.", "definitions": "A layer's energy is the best stack's with it less the best without it, for each atom, over the unstrained bulk metal. If the first is negative, a whole layer is lower than large islands on this bare surface, so the metal wets it in equilibrium. If it's positive, this pseudomorphic layer alone doesn't wet.", "known_errors": "This method missed our own mark against measurements. In r²SCAN+rVV10 the first layer's sign gave the observed growth in 29 of 35 pairs, and wrongly said 'wets' in 1 and 'does not wet' in 5, while guessing that metals alone are wetted gets 29. Most of the latter misses are cobalt's. Real growth needn't be in equilibrium, and no nitride or carbide was among those pairs. On twelve of their own faces, metals' layers, which should be zero, were within 0.04 eV of it (about 1% of their cohesive energies). The smallest cell can hold a layer that isn't stable. ", "layers'_energies_over_the_bulk_metal_eV": {"layer 1": {"r²SCAN+rVV10": -0.07, "PBEsol": -0.04, "rev-vdW-DF2": -0.2, "RPBE": 0.05}, "layer 2": {"r²SCAN+rVV10": 0.28, "PBEsol": 0.23, "rev-vdW-DF2": 0.24, "RPBE": 0.23}, "layer 3": {"r²SCAN+rVV10": 0.03, "PBEsol": 0.01, "rev-vdW-DF2": 0.0, "RPBE": -0.02}}, "agreement_on_the_sign": {"layer 1": "the methods disagree", "layer 2": "all 4 methods agree", "layer 3": "too close to tell, as a value is within 0.04 eV of zero"}, "first_layer's_change_of_the_surface_energy_J_per_m2": {"r²SCAN+rVV10": -0.15, "PBEsol": -0.08, "rev-vdW-DF2": -0.41, "RPBE": 0.11}, "first_layer's_binding_against_free_atoms_eV": {"r²SCAN+rVV10": 3.81, "PBEsol": 3.85, "rev-vdW-DF2": 3.54, "RPBE": 3.11}, "free_atom's_unpaired_electrons": {"r²SCAN+rVV10": 1.0, "PBEsol": 1.0, "rev-vdW-DF2": 1.0, "RPBE": 1.0}, "bulk_metal_cohesive_energy_eV": {"r²SCAN+rVV10": 3.74, "PBEsol": 3.81, "rev-vdW-DF2": 3.35, "RPBE": 3.16}, "in_r²SCAN+rVV10": {"surface_cell_ang": [[2.587, -1.494], [0.0, 2.987]], "bulk_metal": "fcc, with a = 3.990 Å", "principal_strains_of_the_layers_percent": {"against its own fcc (111)": [5.9, 5.9]}, "clean_slab": {"work_function_eV": 5.64}, "with 1 layer": {"neighbours_beneath_from_the_first_layer_up": ["1 O at 1.83 Å, and straight above O at a depth of 1.83 Å"], "top_layer's_other_places_over_this_one_eV": {"2 O at 2.18 Å": 0.77, "3 O at 2.51 Å, and straight above Ti at a depth of 3.04 Å": 1.0}, "bader_charges_from_the_first_layer_up_e": [0.59], "Hirshfeld_moments_from_the_first_layer_up_muB": [0.0], "work_function_eV": 3.42, "atoms_ang": ["O 0.000 0.000 2.000", "Ti 1.725 0.000 2.950", "N 0.862 1.494 4.170", "Ti 0.000 0.000 5.389", "N 1.725 0.000 6.615", "Ti 0.862 1.494 7.857", "N 0.000 0.000 9.066", "Ti 1.725 0.000 10.204", "O 0.862 1.494 11.395", "Al 0.862 1.494 13.226"]}, "with 2 layers": {"neighbours_beneath_from_the_first_layer_up": ["1 O at 1.82 Å, and straight above O at a depth of 1.82 Å", "3 Al at 2.77 Å, and straight above Ti at a depth of 5.19 Å"], "bader_charges_from_the_first_layer_up_e": [0.48, 0.13], "Hirshfeld_moments_from_the_first_layer_up_muB": [0.0, 0.0], "work_function_eV": 4.07, "atoms_ang": ["O 0.000 0.000 2.000", "Ti 1.725 0.000 2.950", "N 0.862 1.494 4.170", "Ti 0.000 0.000 5.389", "N 1.725 0.000 6.617", "Ti 0.862 1.494 7.859", "N 0.000 0.000 9.067", "Ti 1.725 0.000 10.206", "O 0.862 1.494 11.406", "Al 0.862 1.494 13.228", "Al 1.725 0.000 15.395"]}, "with 3 layers": {"neighbours_beneath_from_the_first_layer_up": ["1 O at 1.84 Å, and straight above O at a depth of 1.84 Å", "3 Al at 2.82 Å, and straight above N at a depth of 6.39 Å", "3 Al at 2.86 Å, and straight above Ti at a depth of 7.53 Å"], "bader_charges_from_the_first_layer_up_e": [0.47, 0.12, -0.01], "Hirshfeld_moments_from_the_first_layer_up_muB": [0.0, 0.0, 0.0], "work_function_eV": 4.42, "atoms_ang": ["O 0.000 0.000 2.000", "Ti 1.725 0.000 2.950", "N 0.862 1.494 4.170", "Ti 0.000 0.000 5.389", "N 1.725 0.000 6.615", "Ti 0.862 1.494 7.855", "N 0.000 0.000 9.065", "Ti 1.725 0.000 10.208", "O 0.862 1.494 11.390", "Al 0.862 1.494 13.232", "Al 2.587 -1.494 15.459", "Al 4.311 -4.482 17.740"]}}, "run_times": ["r²SCAN+rVV10 relaxation of a clean slab (9 atoms): 68 s on 16 vCPUs (AMD EPYC).", "r²SCAN+rVV10 relaxation of whole layers, with the search for lower states, in the DFT code, 28 runs (10 to 12 atoms): 59 to 229 s each on 8 vCPUs (AMD EPYC).", "r²SCAN+rVV10 relaxation of whole layers from a shifted start, with no symmetry, in the DFT code, 3 runs (10 to 12 atoms): 38 to 44 s each on 8 vCPUs (AMD EPYC).", "PBEsol relaxation of a clean slab (9 atoms): 6 s on 16 vCPUs (AMD EPYC).", "PBEsol relaxation of whole layers, with the search for lower states, in the DFT code, 3 runs (10 to 12 atoms): 24 to 63 s each on 8 vCPUs (AMD EPYC).", "PBEsol relaxation of whole layers from a shifted start, with no symmetry, in the DFT code, 3 runs (10 to 12 atoms): 26 to 32 s each on 8 vCPUs (AMD EPYC).", "rev-vdW-DF2 relaxation of a clean slab (9 atoms): 8 s on 16 vCPUs (AMD EPYC).", "rev-vdW-DF2 relaxation of whole layers, with the search for lower states, in the DFT code, 3 runs (10 to 12 atoms): 31 to 73 s each on 8 vCPUs (AMD EPYC).", "rev-vdW-DF2 relaxation of whole layers from a shifted start, with no symmetry, in the DFT code, 3 runs (10 to 12 atoms): 24 to 34 s each on 8 vCPUs (AMD EPYC).", "RPBE relaxation of a clean slab (9 atoms): 7 s on 16 vCPUs (AMD EPYC).", "RPBE relaxation of whole layers, with the search for lower states, in the DFT code, 3 runs (10 to 12 atoms): 27 to 66 s each on 8 vCPUs (AMD EPYC).", "RPBE relaxation of whole layers from a shifted start, with no symmetry, in the DFT code, 3 runs (10 to 12 atoms): 22 to 29 s each on 8 vCPUs (AMD EPYC).", "r²SCAN+rVV10 single point of a clean slab, with the search for lower states, in the DFT code (9 atoms): 57 s on 16 vCPUs (AMD EPYC).", "r²SCAN+rVV10 states of a free atom in the DFT code (1 atoms): 332 s on 8 vCPUs (AMD EPYC).", "r²SCAN+rVV10 relaxation of a bulk metal in the DFT code (1 atoms): 8 s on 8 vCPUs (AMD EPYC).", "PBEsol single point of a clean slab, with the search for lower states, in the DFT code (9 atoms): 28 s on 16 vCPUs (AMD EPYC).", "PBEsol states of a free atom in the DFT code (1 atoms): 78 s on 8 vCPUs (AMD EPYC).", "PBEsol relaxation of a bulk metal in the DFT code (1 atoms): 6 s on 8 vCPUs (AMD EPYC).", "rev-vdW-DF2 single point of a clean slab, with the search for lower states, in the DFT code (9 atoms): 32 s on 16 vCPUs (AMD EPYC).", "rev-vdW-DF2 states of a free atom in the DFT code (1 atoms): 164 s on 8 vCPUs (AMD EPYC).", "rev-vdW-DF2 relaxation of a bulk metal in the DFT code (1 atoms): 9 s on 8 vCPUs (AMD EPYC).", "RPBE single point of a clean slab, with the search for lower states, in the DFT code (9 atoms): 29 s on 16 vCPUs (AMD EPYC).", "RPBE states of a free atom in the DFT code (1 atoms): 42 s on 8 vCPUs (AMD EPYC).", "RPBE relaxation of a bulk metal in the DFT code (1 atoms): 9 s on 8 vCPUs (AMD EPYC)."]}